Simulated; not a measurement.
{"material": "P6₃/mmc MoS₂(0001) on P2₁/c La₂SiO₅(010)", "family": "junctions of semiconductors and insulators", "design": {"substrate": "La2SiO5", "film": "MoS2", "fit": 1}, "method": "One abrupt interface between two stoichiometric slabs in vacuum, at 0 K, with the film strained to the substrate. Indices are on the axes of each space group's standard setting. Each crystal was relaxed beforehand in r²SCAN+rVV10 in VASP. The learned potential PET-MAD ranked its faces and endings, and with D3 chose the arrangement, and but for magnetic metals and some other magnets set the film's thinning and inner displacements and each slab's far face, which DFT holds as they are. r²SCAN+rVV10 in our DFT code (PAW, 480 eV, dipole correction) relaxed up to 6 Å on each side of the interface, and the same atoms of each slab alone, for up to three pairs of endings. The values are those of the pair with the highest work of separation less the cost of its two cuts, which is the potential's less what the bare slabs gain in DFT. Band edges are those of the unstrained bulk crystals in HSE06, plus any spin–orbit shift from r²SCAN in VASP, lined up by the atoms' potentials in each slab's middle, and followed to the interface along any field there.", "check_against_measurements": {"summary": "The valence offsets were compared with published measurements on 103 pairs, whatever face was measured, and the conduction offsets on 40, many of them derived from measured gaps. They were 0.91 and 0.93 eV off (root mean square). Half of the valence offsets were within 0.38 eV, but 19 missed by over 1 eV, and the worst by 3.9 eV. Sorted afterwards, those with a face that is said to be made neutral by a partly filled plane, or with a warning of a field, did no better than predicting no change, and those with a gap of over 6 eV were about 1.2 eV off. The work and the dipole are unchecked. About a fifth of the library was added after this comparison: most of its magnets, ordered alloys and semimetals, every crystal of over 24 atoms, and those with Pr, Nd or a noble gas.", "properties": {"valence offset": {"bar": "missed, with a mean error in a change of 0.92 eV, against a bar of 0.35 and 1.76 for predicting no change", "least_change_taken_as_resolved": "0.95 eV"}, "conduction offset": {"bar": "missed, with a mean error in a change of 0.70 eV, against a bar of 0.35 and 1.42 for predicting no change", "least_change_taken_as_resolved": "0.95 eV"}}}, "warnings": ["Only those faces of La₂SiO₅ that have small cells were tried, so it may have one of lower energy.", "Nothing tests how far the two crystals would react in time, or whether this interface could be grown. Other faces, endings or oxygen contents can give very different values."], "substrate": {"formula": "La2SiO5", "space_group": "P2_1/c", "lattice_lengths_A": [9.279, 7.502, 7.012], "face": "(010)", "cells_in_the_ending": 1, "outer_planes_before_relaxing": "O, La₂O₂ at 0.8 Å, SiO at 1.3 Å, O at 1.6 Å", "on_the_relaxed_bare_face": "each element's outermost atom lies at a depth of 0.0 Å for O, 0.9 Å for La and 1.2 Å for Si", "hse06_gap_eV": 6.24, "r2scan_rvv10_gap_without_spin_orbit_coupling_eV": 5.07, "spin_orbit_coupling_included": true, "bare_ionisation_energy_eV": 6.88, "bare_electron_affinity_eV": 0.64}, "film": {"formula": "MoS2", "space_group": "P6_3/mmc", "lattice_lengths_A": [3.175, 3.175, 12.402], "face": "(0001)", "cells_in_the_ending": 1, "outer_planes_before_relaxing": "S, Mo at 1.6 Å", "on_the_relaxed_bare_face": "each element's outermost atom lies at a depth of 0.0 Å for S and 1.6 Å for Mo", "note": "The lattice lengths are the unstrained crystal's, and the bare levels the strained film's.", "hse06_gap_eV": 1.45, "r2scan_rvv10_gap_without_spin_orbit_coupling_eV": 1.01, "spin_orbit_coupling_included": true, "bare_ionisation_energy_eV": 5.58, "bare_electron_affinity_eV": 4.14}, "fit": "15 cells of MoS₂(0001) on 2 of La₂SiO₅(010), with [11-20] along [100], in 123.3 Å² and 340 atoms; the film is strained by −2.2% and −3.6% in the plane and +2.0% along its normal", "values": {"valence_offset_eV": 1.48, "conduction_offset_eV": -3.32, "work_of_separation_J_per_m2": 0.37, "shortest_distance_across_A": 2.62, "interface_dipole_eV": 0.18, "alignment": "straddling (type I), with the lower conduction edge in MoS₂ and the higher valence edge in MoS₂"}, "standard_errors": {}, "definitions": {"valence_offset_eV": "The film's valence edge less the substrate's.", "conduction_offset_eV": "The film's conduction edge less the substrate's.", "work_of_separation_J_per_m2": "The energy to part the interface into two relaxed slabs, with the film still strained.", "shortest_distance_across_A": "The shortest distance between an atom of the substrate and one of the film.", "interface_dipole_eV": "How far joining raises the film's levels against the substrate's, from where a common vacuum level puts them."}, "search": ["the learned potential PET-MAD, with D3's dispersion, relaxed 32 placings, and has a work of separation of 0.53 J/m² for this one", "La₂SiO₅ ends, before relaxing and in one cell of its face, in O, La₂O₂ at 0.8 Å, SiO at 1.3 Å, O at 1.6 Å", "MoS₂ ends, before relaxing and in one cell of its face, in S, Mo at 1.6 Å"], "other_endings": [], "bonding": "shortest distance across 2.62 Å (S–O, the film's atom first); contacts within 1.17 times their covalent radii and 0.7 Å of both atoms' shortest: S–La 4.9 per nm² at 3.22–3.63 Å", "structure": {"cell_A": [[-2.962, 8.794, 0.0], [-14.023, 0.0, 0.0], [0.0, 0.0, 56.0]], "symbols": "O La O O La Si O O O O Si La O O La O O La O O La Si O O O O Si La O O La O O La O O La Si O O O O Si La O O La O O La O O La Si O O O O Si La O O La O O La O O La Si O O O O Si La O O La O O La O O La Si O O O O Si La O O La O O La O O La Si O O O O Si La O O La O O La O O La Si O O O O Si La O O La O O La O O La Si O O O O Si La O O La O O La O O La Si O O O O Si La O O La O S Mo S S Mo S S Mo S S Mo S S Mo S S Mo S S Mo S S Mo S S Mo S S Mo S S Mo S S Mo S S Mo S S Mo S S Mo S S Mo S S Mo S S Mo S S Mo S S Mo S S Mo S S Mo S S Mo S S Mo S S Mo S S Mo S S Mo S S Mo S S Mo S S Mo S S Mo S S Mo S S Mo S S Mo S S Mo S S Mo S S Mo S S Mo S S Mo S S Mo S S Mo S S Mo S S Mo S S Mo S S Mo S S Mo S S Mo S S Mo S S Mo S S Mo S S Mo S S Mo S S Mo S S Mo S S Mo S S Mo S S Mo S S Mo S S Mo S S Mo S", "substrate_atoms": 160, "positions_from_the_learned_potential_A": [[-7.29, 3.74, 6.7], [-6.09, 5.48, 7.74], [-14.21, 1.08, 7.48], [-5.99, 7.81, 7.49], [-8.11, 8.63, 7.54], [-7.39, 2.65, 7.85], [-8.26, 6.3, 7.93], [-3.75, 5.42, 8.28], [-6.21, 3.13, 8.91], [-1.72, 2.62, 8.85], [-2.46, 6.11, 9.0], [-1.85, 0.14, 9.18], [-4.22, 0.94, 9.3], [-9.67, 7.7, 9.41], [-3.92, 3.39, 9.69], [-2.1, 5.21, 10.3], [-5.68, 5.25, 10.34], [-7.49, 3.4, 11.06], [-6.06, 7.77, 11.19], [-0.67, 1.0, 11.22], [-5.44, 0.08, 11.24], [-5.89, 6.2, 11.62], [-5.29, 2.57, 11.67], [-2.82, 3.19, 11.93], [-7.14, 5.59, 12.47], [-4.66, 6.22, 12.72], [-4.1, 2.63, 12.78], [-4.57, 8.69, 13.13], [-9.31, 7.8, 13.14], [-3.9, 1.05, 13.19], [-2.47, 5.37, 13.35], [-4.34, 3.58, 14.05], [-7.84, 3.58, 14.09], [-5.97, 5.37, 14.79], [-0.39, 1.05, 14.95], [-5.81, 7.8, 15.0], [-8.07, 8.69, 15.01], [-7.6, 2.63, 15.36], [-8.17, 6.22, 15.41], [-3.64, 5.59, 15.66], [-6.34, 3.2, 16.22], [-1.8, 2.58, 16.47], [-2.37, 6.17, 16.53], [-1.9, 0.1, 16.88], [-4.17, 0.99, 16.89], [-9.58, 7.74, 16.94], [-4.0, 3.42, 17.1], [-2.13, 5.21, 17.8], [-5.64, 5.21, 17.84], [-7.51, 3.42, 18.54], [-6.07, 7.74, 18.7], [-0.66, 0.99, 18.75], [-5.41, 0.1, 18.76], [-5.88, 6.17, 19.11], [-5.31, 2.58, 19.16], [-2.83, 3.2, 19.41], [-7.15, 5.58, 19.95], [-4.68, 6.22, 20.22], [-4.09, 2.59, 20.28], [-4.54, 8.72, 20.69], [-9.31, 7.8, 20.65], [-3.9, 1.03, 20.68], [-2.49, 5.38, 20.83], [-4.31, 3.55, 21.54], [-7.88, 3.6, 21.65], [-6.04, 5.38, 22.22], [-14.29, 1.12, 22.45], [-5.74, 7.85, 22.59], [-8.09, 8.7, 22.7], [-7.51, 2.69, 22.95], [-8.23, 6.22, 22.95], [-3.76, 5.61, 23.03], [-6.21, 3.39, 23.65], [-1.75, 2.52, 23.89], [-2.5, 6.17, 23.95], [-1.84, 0.2, 24.38], [-4.0, 1.04, 24.34], [-9.77, 7.72, 24.36], [-3.88, 3.35, 24.38], [-2.35, 5.06, 25.07], [-14.3, 3.74, 6.7], [-13.11, 5.48, 7.74], [-7.19, 1.08, 7.48], [-13.0, 7.81, 7.49], [-15.13, 8.63, 7.54], [-14.4, 2.65, 7.85], [-15.27, 6.3, 7.93], [-10.76, 5.42, 8.28], [-13.22, 3.13, 8.91], [-8.73, 2.62, 8.85], [-9.47, 6.11, 9.0], [-8.86, 0.14, 9.18], [-11.23, 0.94, 9.3], [-2.66, 7.7, 9.41], [-10.93, 3.39, 9.69], [-9.12, 5.21, 10.3], [-12.69, 5.25, 10.34], [-14.5, 3.4, 11.06], [-13.08, 7.77, 11.19], [-7.68, 1.0, 11.22], [-12.45, 0.08, 11.24], [-12.9, 6.2, 11.62], [-12.31, 2.57, 11.67], [-9.83, 3.19, 11.93], [-14.15, 5.59, 12.47], [-11.68, 6.22, 12.72], [-11.11, 2.63, 12.78], [-11.58, 8.69, 13.13], [-16.33, 7.8, 13.14], [-10.91, 1.05, 13.19], [-9.48, 5.37, 13.35], [-11.35, 3.58, 14.05], [-14.85, 3.58, 14.09], [-12.98, 5.37, 14.79], [-7.41, 1.05, 14.95], [-12.82, 7.8, 15.0], [-15.08, 8.69, 15.01], [-14.61, 2.63, 15.36], [-15.18, 6.22, 15.41], [-10.65, 5.59, 15.66], [-13.35, 3.2, 16.22], [-8.82, 2.58, 16.47], [-9.38, 6.17, 16.53], [-8.91, 0.1, 16.88], [-11.18, 0.99, 16.89], [-16.59, 7.74, 16.94], [-11.01, 3.42, 17.1], [-9.14, 5.21, 17.8], [-12.65, 5.21, 17.84], [-14.52, 3.42, 18.54], [-13.09, 7.74, 18.7], [-7.67, 0.99, 18.75], [-12.42, 0.1, 18.76], [-12.89, 6.17, 19.11], [-12.32, 2.58, 19.16], [-9.84, 3.2, 19.41], [-14.17, 5.6, 19.94], [-11.68, 6.21, 20.21], [-11.1, 2.59, 20.28], [-11.54, 8.72, 20.7], [-16.34, 7.8, 20.62], [-10.9, 1.02, 20.66], [-9.49, 5.39, 20.84], [-11.31, 3.53, 21.55], [-14.84, 3.59, 21.56], [-13.05, 5.39, 22.2], [-7.29, 1.12, 22.48], [-12.75, 7.84, 22.58], [-15.11, 8.69, 22.65], [-14.52, 2.7, 22.88], [-15.26, 6.22, 22.88], [-10.76, 5.64, 22.98], [-13.25, 3.4, 23.62], [-8.71, 2.48, 24.02], [-9.55, 6.17, 23.97], [-8.88, 0.15, 24.41], [-11.02, 1.02, 24.28], [-2.75, 7.72, 24.33], [-10.9, 3.32, 24.27], [-9.52, 5.05, 25.1], [-2.17, 4.07, 49.3], [-3.5, 5.24, 47.72], [-2.17, 4.07, 46.13], [-3.49, 5.25, 43.09], [-2.16, 4.07, 41.51], [-3.49, 5.25, 39.92], [-2.16, 4.08, 36.77], [-3.49, 5.25, 35.18], [-2.16, 4.08, 33.6], [-3.48, 5.27, 30.59], [-2.16, 4.09, 28.99], [-3.53, 5.26, 27.46], [-5.17, 4.66, 49.3], [-6.5, 5.83, 47.72], [-5.17, 4.66, 46.13], [-6.49, 5.84, 43.09], [-5.16, 4.66, 41.51], [-6.49, 5.84, 39.92], [-5.16, 4.66, 36.77], [-6.49, 5.84, 35.18], [-5.16, 4.67, 33.6], [-6.49, 5.86, 30.61], [-5.18, 4.68, 29.03], [-6.49, 5.86, 27.42], [-8.17, 5.24, 49.3], [-9.5, 6.42, 47.72], [-8.17, 5.24, 46.13], [-9.49, 6.42, 43.09], [-8.16, 5.25, 41.51], [-9.49, 6.42, 39.92], [-8.16, 5.25, 36.77], [-9.49, 6.43, 35.18], [-8.16, 5.25, 33.6], [-9.5, 6.44, 30.59], [-8.16, 5.26, 29.01], [-9.47, 6.47, 27.44], [-11.17, 5.83, 49.3], [-12.5, 7.0, 47.72], [-11.18, 5.83, 46.13], [-12.49, 7.01, 43.09], [-11.16, 5.83, 41.51], [-12.49, 7.01, 39.92], [-11.16, 5.84, 36.77], [-12.49, 7.01, 35.18], [-11.16, 5.84, 33.6], [-12.5, 7.03, 30.56], [-11.16, 5.86, 28.98], [-12.49, 7.04, 27.39], [-14.18, 6.41, 49.3], [-15.51, 7.59, 47.72], [-14.18, 6.41, 46.13], [-15.49, 7.6, 43.09], [-14.17, 6.42, 41.51], [-15.49, 7.6, 39.92], [-14.17, 6.42, 36.77], [-15.49, 7.6, 35.18], [-14.17, 6.42, 33.6], [-15.48, 7.62, 30.57], [-14.17, 6.43, 28.97], [-15.5, 7.6, 27.39], [-1.18, 1.14, 49.3], [-2.51, 2.31, 47.72], [-1.18, 1.14, 46.13], [-2.5, 2.32, 43.09], [-1.17, 1.14, 41.51], [-2.5, 2.32, 39.92], [-1.17, 1.15, 36.77], [-2.5, 2.32, 35.18], [-1.17, 1.15, 33.6], [-2.49, 2.34, 30.58], [-1.17, 1.17, 28.98], [-2.51, 2.34, 27.4], [-4.18, 1.72, 49.3], [-5.51, 2.9, 47.72], [-4.18, 1.72, 46.13], [-5.5, 2.91, 43.09], [-4.17, 1.73, 41.51], [-5.5, 2.91, 39.92], [-4.17, 1.73, 36.77], [-5.5, 2.91, 35.18], [-4.17, 1.73, 33.6], [-5.51, 2.92, 30.6], [-4.18, 1.74, 29.01], [-5.5, 2.94, 27.43], [-7.18, 2.31, 49.3], [-8.51, 3.49, 47.72], [-7.19, 2.31, 46.13], [-8.5, 3.49, 43.09], [-7.17, 2.32, 41.51], [-8.5, 3.49, 39.92], [-7.17, 2.32, 36.77], [-8.5, 3.5, 35.18], [-7.17, 2.32, 33.6], [-8.51, 3.51, 30.59], [-7.18, 2.34, 29.01], [-8.49, 3.52, 27.41], [-10.19, 2.9, 49.3], [-11.52, 4.07, 47.72], [-10.19, 2.9, 46.13], [-11.51, 4.08, 43.09], [-10.18, 2.9, 41.51], [-11.51, 4.08, 39.92], [-10.18, 2.91, 36.77], [-11.5, 4.08, 35.18], [-10.18, 2.91, 33.6], [-11.52, 4.1, 30.55], [-10.17, 2.92, 28.98], [-11.51, 4.1, 27.4], [-13.19, 3.48, 49.3], [-14.52, 4.66, 47.72], [-13.19, 3.48, 46.13], [-14.51, 4.67, 43.09], [-13.18, 3.49, 41.51], [-14.51, 4.66, 39.92], [-13.18, 3.49, 36.77], [-14.51, 4.67, 35.18], [-13.18, 3.49, 33.6], [-14.5, 4.68, 30.57], [-13.19, 3.49, 28.97], [-14.52, 4.67, 27.39], [-3.15, 7.0, 49.3], [-4.48, 8.18, 47.72], [-3.16, 7.0, 46.13], [-4.47, 8.18, 43.09], [-3.15, 7.01, 41.51], [-4.47, 8.18, 39.92], [-3.14, 7.01, 36.77], [-4.47, 8.19, 35.18], [-3.14, 7.01, 33.6], [-4.47, 8.21, 30.58], [-3.15, 7.02, 29.0], [-4.49, 8.18, 27.44], [-6.16, 7.59, 49.3], [-7.49, 8.76, 47.72], [-6.16, 7.59, 46.13], [-7.48, 8.77, 43.09], [-6.15, 7.59, 41.51], [-7.48, 8.77, 39.92], [-6.15, 7.6, 36.77], [-7.48, 8.77, 35.18], [-6.15, 7.6, 33.6], [-7.47, 8.79, 30.61], [-6.16, 7.6, 29.02], [-7.48, 8.78, 27.43], [-9.16, 8.17, 49.3], [-7.53, 0.55, 47.72], [-9.16, 8.17, 46.13], [-7.52, 0.56, 43.09], [-9.15, 8.18, 41.51], [-7.52, 0.56, 39.92], [-9.15, 8.18, 36.77], [-7.52, 0.56, 35.18], [-9.15, 8.18, 33.6], [-7.53, 0.59, 30.59], [-9.15, 8.21, 29.02], [-7.5, 0.59, 27.42], [-12.16, 8.76, 49.3], [-10.53, 1.14, 47.72], [-12.16, 8.76, 46.13], [-10.52, 1.15, 43.09], [-12.15, 8.76, 41.51], [-10.52, 1.15, 39.92], [-12.15, 8.77, 36.77], [-10.52, 1.15, 35.18], [-12.15, 8.77, 33.6], [-10.53, 1.16, 30.56], [-12.15, 8.78, 28.99], [-10.5, 1.17, 27.4], [-12.2, 0.55, 49.3], [-13.53, 1.73, 47.72], [-12.2, 0.55, 46.13], [-13.52, 1.73, 43.09], [-12.19, 0.56, 41.51], [-13.52, 1.73, 39.92], [-12.19, 0.56, 36.77], [-13.52, 1.74, 35.18], [-12.19, 0.56, 33.6], [-13.52, 1.75, 30.56], [-12.2, 0.57, 28.97], [-13.53, 1.74, 27.38]], "relaxed_positions_A": [[-7.29, 3.74, 6.7], [-6.09, 5.48, 7.74], [-14.21, 1.08, 7.48], [-5.99, 7.81, 7.49], [-8.11, 8.63, 7.54], [-7.39, 2.65, 7.85], [-8.26, 6.3, 7.93], [-3.75, 5.42, 8.28], [-6.21, 3.13, 8.91], [-1.72, 2.62, 8.85], [-2.46, 6.11, 9.0], [-1.85, 0.14, 9.18], [-4.22, 0.94, 9.3], [-9.67, 7.7, 9.41], [-3.92, 3.39, 9.69], [-2.1, 5.21, 10.3], [-5.68, 5.25, 10.34], [-7.49, 3.4, 11.06], [-6.06, 7.77, 11.19], [-0.67, 1.0, 11.22], [-5.44, 0.08, 11.24], [-5.89, 6.2, 11.62], [-5.29, 2.57, 11.67], [-2.82, 3.19, 11.93], [-7.14, 5.59, 12.47], [-4.66, 6.22, 12.72], [-4.1, 2.63, 12.78], [-4.57, 8.69, 13.13], [-9.31, 7.8, 13.14], [-3.9, 1.05, 13.19], [-2.47, 5.37, 13.35], [-4.34, 3.58, 14.05], [-7.84, 3.58, 14.09], [-5.97, 5.37, 14.79], [-0.39, 1.05, 14.95], [-5.81, 7.8, 15.0], [-8.07, 8.69, 15.01], [-7.6, 2.63, 15.36], [-8.17, 6.22, 15.41], [-3.64, 5.59, 15.66], [-6.34, 3.2, 16.22], [-1.8, 2.58, 16.47], [-2.37, 6.17, 16.53], [-1.9, 0.1, 16.88], [-4.17, 0.99, 16.89], [-9.58, 7.74, 16.94], [-4.0, 3.42, 17.1], [-2.13, 5.21, 17.8], [-5.64, 5.21, 17.84], [-7.51, 3.42, 18.54], [-6.07, 7.74, 18.7], [-0.66, 0.99, 18.75], [-5.41, 0.1, 18.76], [-5.88, 6.17, 19.11], [-5.31, 2.58, 19.16], [-2.83, 3.2, 19.41], [-7.15, 5.58, 19.96], [-4.68, 6.22, 20.23], [-4.08, 2.59, 20.28], [-4.55, 8.72, 20.64], [-9.32, 7.8, 20.67], [-3.9, 1.02, 20.7], [-2.49, 5.39, 20.81], [-4.29, 3.54, 21.57], [-7.89, 3.59, 21.66], [-6.05, 5.38, 22.2], [-14.28, 1.1, 22.44], [-5.77, 7.82, 22.59], [-8.11, 8.66, 22.69], [-7.51, 2.68, 22.95], [-8.24, 6.19, 23.02], [-3.77, 5.63, 23.04], [-6.21, 3.38, 23.65], [-1.72, 2.48, 23.91], [-2.52, 6.15, 23.99], [-1.83, 0.16, 24.32], [-3.99, 1.01, 24.36], [-9.77, 7.71, 24.43], [-3.86, 3.3, 24.21], [-2.41, 5.03, 25.12], [-14.3, 3.74, 6.7], [-13.11, 5.48, 7.74], [-7.19, 1.08, 7.48], [-13.0, 7.81, 7.49], [-15.13, 8.63, 7.54], [-14.4, 2.65, 7.85], [-15.27, 6.3, 7.93], [-10.76, 5.42, 8.28], [-13.22, 3.13, 8.91], [-8.73, 2.62, 8.85], [-9.47, 6.11, 9.0], [-8.86, 0.14, 9.18], [-11.23, 0.94, 9.3], [-2.66, 7.7, 9.41], [-10.93, 3.39, 9.69], [-9.12, 5.21, 10.3], [-12.69, 5.25, 10.34], [-14.5, 3.4, 11.06], [-13.08, 7.77, 11.19], [-7.68, 1.0, 11.22], [-12.45, 0.08, 11.24], [-12.9, 6.2, 11.62], [-12.31, 2.57, 11.67], [-9.83, 3.19, 11.93], [-14.15, 5.59, 12.47], [-11.68, 6.22, 12.72], [-11.11, 2.63, 12.78], [-11.58, 8.69, 13.13], [-16.33, 7.8, 13.14], [-10.91, 1.05, 13.19], [-9.48, 5.37, 13.35], [-11.35, 3.58, 14.05], [-14.85, 3.58, 14.09], [-12.98, 5.37, 14.79], [-7.41, 1.05, 14.95], [-12.82, 7.8, 15.0], [-15.08, 8.69, 15.01], [-14.61, 2.63, 15.36], [-15.18, 6.22, 15.41], [-10.65, 5.59, 15.66], [-13.35, 3.2, 16.22], [-8.82, 2.58, 16.47], [-9.38, 6.17, 16.53], [-8.91, 0.1, 16.88], [-11.18, 0.99, 16.89], [-16.59, 7.74, 16.94], [-11.01, 3.42, 17.1], [-9.14, 5.21, 17.8], [-12.65, 5.21, 17.84], [-14.52, 3.42, 18.54], [-13.09, 7.74, 18.7], [-7.67, 0.99, 18.75], [-12.42, 0.1, 18.76], [-12.89, 6.17, 19.11], [-12.32, 2.58, 19.16], [-9.84, 3.2, 19.41], [-14.17, 5.6, 19.95], [-11.69, 6.22, 20.22], [-11.09, 2.59, 20.27], [-11.55, 8.72, 20.66], [-16.35, 7.79, 20.64], [-10.91, 1.02, 20.69], [-9.5, 5.39, 20.83], [-11.29, 3.53, 21.56], [-14.85, 3.58, 21.56], [-13.06, 5.39, 22.18], [-7.3, 1.1, 22.49], [-12.77, 7.82, 22.59], [-15.11, 8.65, 22.65], [-14.51, 2.68, 22.87], [-15.26, 6.2, 22.92], [-10.77, 5.65, 23.0], [-13.25, 3.39, 23.62], [-8.7, 2.47, 24.05], [-9.57, 6.16, 24.02], [-8.88, 0.14, 24.37], [-11.03, 1.01, 24.3], [-2.74, 7.7, 24.4], [-10.9, 3.29, 24.15], [-9.6, 5.05, 25.17], [-2.2, 4.11, 49.44], [-3.53, 5.29, 47.86], [-2.2, 4.11, 46.27], [-3.52, 5.29, 43.23], [-2.19, 4.12, 41.65], [-3.52, 5.29, 40.06], [-2.19, 4.12, 36.91], [-3.52, 5.3, 35.32], [-2.19, 4.12, 33.74], [-3.51, 5.31, 30.62], [-2.2, 4.14, 29.0], [-3.56, 5.3, 27.46], [-5.2, 4.7, 49.44], [-6.53, 5.87, 47.86], [-5.21, 4.7, 46.27], [-6.52, 5.88, 43.23], [-5.19, 4.7, 41.65], [-6.52, 5.88, 40.06], [-5.19, 4.71, 36.91], [-6.52, 5.88, 35.32], [-5.19, 4.71, 33.74], [-6.54, 5.89, 30.63], [-5.2, 4.72, 29.06], [-6.52, 5.89, 27.45], [-8.21, 5.28, 49.44], [-9.54, 6.46, 47.86], [-8.21, 5.28, 46.27], [-9.52, 6.47, 43.23], [-8.2, 5.29, 41.65], [-9.52, 6.47, 40.06], [-8.2, 5.29, 36.91], [-9.52, 6.47, 35.32], [-8.2, 5.29, 33.74], [-9.54, 6.47, 30.62], [-8.21, 5.3, 29.02], [-9.5, 6.5, 27.44], [-11.21, 5.87, 49.44], [-12.54, 7.04, 47.86], [-11.21, 5.87, 46.27], [-12.53, 7.05, 43.23], [-11.2, 5.87, 41.65], [-12.53, 7.05, 40.06], [-11.2, 5.88, 36.91], [-12.53, 7.05, 35.32], [-11.2, 5.88, 33.74], [-12.53, 7.05, 30.58], [-11.19, 5.89, 28.99], [-12.52, 7.06, 27.4], [-14.21, 6.46, 49.44], [-15.54, 7.63, 47.86], [-14.21, 6.46, 46.27], [-15.53, 7.64, 43.23], [-14.2, 6.46, 41.65], [-15.53, 7.64, 40.06], [-14.2, 6.47, 36.91], [-15.53, 7.64, 35.32], [-14.2, 6.47, 33.74], [-15.51, 7.65, 30.58], [-14.2, 6.47, 28.98], [-15.53, 7.64, 27.4], [-1.21, 1.18, 49.44], [-2.54, 2.35, 47.86], [-1.22, 1.18, 46.27], [-2.53, 2.36, 43.23], [-1.2, 1.18, 41.65], [-2.53, 2.36, 40.06], [-1.2, 1.19, 36.91], [-2.53, 2.36, 35.32], [-1.2, 1.19, 33.74], [-2.52, 2.38, 30.59], [-1.2, 1.2, 29.0], [-2.55, 2.38, 27.42], [-4.22, 1.77, 49.44], [-5.55, 2.94, 47.86], [-4.22, 1.77, 46.27], [-5.54, 2.95, 43.23], [-4.21, 1.77, 41.65], [-5.53, 2.95, 40.06], [-4.21, 1.78, 36.91], [-5.53, 2.95, 35.32], [-4.21, 1.78, 33.74], [-5.53, 2.95, 30.62], [-4.21, 1.78, 29.03], [-5.53, 2.97, 27.45], [-7.22, 2.35, 49.44], [-8.55, 3.53, 47.86], [-7.22, 2.35, 46.27], [-8.54, 3.53, 43.23], [-7.21, 2.36, 41.65], [-8.54, 3.53, 40.06], [-7.21, 2.36, 36.91], [-8.54, 3.54, 35.32], [-7.21, 2.36, 33.74], [-8.55, 3.54, 30.61], [-7.21, 2.37, 29.03], [-8.52, 3.55, 27.43], [-10.22, 2.94, 49.44], [-11.55, 4.11, 47.86], [-10.22, 2.94, 46.27], [-11.54, 4.12, 43.23], [-10.21, 2.94, 41.65], [-11.54, 4.12, 40.06], [-10.21, 2.95, 36.91], [-11.54, 4.12, 35.32], [-10.21, 2.95, 33.74], [-11.54, 4.13, 30.58], [-10.2, 2.96, 29.01], [-11.54, 4.13, 27.41], [-13.22, 3.52, 49.44], [-14.55, 4.7, 47.86], [-13.22, 3.52, 46.27], [-14.54, 4.71, 43.23], [-13.21, 3.53, 41.65], [-14.54, 4.71, 40.06], [-13.21, 3.53, 36.91], [-14.54, 4.71, 35.32], [-13.21, 3.53, 33.74], [-14.54, 4.72, 30.58], [-13.22, 3.54, 28.99], [-14.55, 4.71, 27.4], [-3.19, 7.04, 49.44], [-4.52, 8.22, 47.86], [-3.19, 7.04, 46.27], [-4.51, 8.22, 43.23], [-3.18, 7.05, 41.65], [-4.51, 8.22, 40.06], [-3.18, 7.05, 36.91], [-4.51, 8.23, 35.32], [-3.18, 7.05, 33.74], [-4.5, 8.24, 30.6], [-3.17, 7.05, 29.01], [-4.52, 8.22, 27.44], [-6.19, 7.63, 49.44], [-7.52, 8.8, 47.86], [-6.19, 7.63, 46.27], [-7.51, 8.81, 43.23], [-6.18, 7.63, 41.65], [-7.51, 8.81, 40.06], [-6.18, 7.64, 36.91], [-7.51, 8.81, 35.32], [-6.18, 7.64, 33.74], [-7.5, 8.82, 30.63], [-6.19, 7.64, 29.04], [-7.52, 8.81, 27.45], [-9.19, 8.21, 49.44], [-7.56, 0.6, 47.86], [-9.19, 8.21, 46.27], [-7.55, 0.6, 43.23], [-9.18, 8.22, 41.65], [-7.55, 0.6, 40.06], [-9.18, 8.22, 36.91], [-7.55, 0.61, 35.32], [-9.18, 8.22, 33.74], [-7.56, 0.61, 30.62], [-9.18, 8.23, 29.05], [-7.53, 0.62, 27.44], [-12.2, 8.8, 49.44], [-10.56, 1.18, 47.86], [-12.2, 8.8, 46.27], [-10.55, 1.19, 43.23], [-12.19, 8.81, 41.65], [-10.55, 1.19, 40.06], [-12.18, 8.81, 36.91], [-10.55, 1.19, 35.32], [-12.19, 8.81, 33.74], [-10.56, 1.2, 30.59], [-12.18, 8.82, 29.01], [-10.54, 1.2, 27.42], [-12.24, 0.59, 49.44], [-13.57, 1.77, 47.86], [-12.24, 0.59, 46.27], [-13.55, 1.78, 43.23], [-12.23, 0.6, 41.65], [-13.55, 1.78, 40.06], [-12.22, 0.6, 36.91], [-13.55, 1.78, 35.32], [-12.23, 0.6, 33.74], [-13.55, 1.78, 30.58], [-12.22, 0.6, 28.99], [-13.55, 1.78, 27.4]], "largest_force_eV_per_A": 0.073}, "run_times": ["structure search with the learned potential PET-MAD and D3 (340 atoms): 782 s on 16 vCPUs (AMD EPYC).", "r²SCAN+rVV10 potentials and edges of a bulk crystal in our DFT code, 2 runs (6 to 32 atoms): 5 to 19 s each on 16 vCPUs (Intel Xeon).", "HSE06 band edges of a bulk crystal in our DFT code (32 atoms): 12 s on 60 vCPUs (AMD EPYC).", "HSE06 band edges of a bulk crystal in our DFT code (6 atoms): 6 s on 16 vCPUs (AMD EPYC).", "r²SCAN+rVV10 relaxation of a slab in our DFT code, 3 runs (160 to 340 atoms): 164 to 2,987 s each on 16 vCPUs (Intel Xeon).", "r²SCAN+rVV10 single point of a slab in our DFT code (340 atoms): 523 s on 60 vCPUs (Intel Xeon).", "r²SCAN+rVV10 single point of a slab in our DFT code, 2 runs (160 to 180 atoms): 191 to 227 s each on 16 vCPUs (Intel Xeon)."]}